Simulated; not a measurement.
{"property": "segregation of a dopant, solute or vacancy to a planar fault", "host": "Si", "host_structure": "diamond-cubic", "fault": "extrinsic stacking fault on (1 1 1)", "guest": "Sb on a site of Si, at a charge of +1", "series": ["Guests on sites of Si at the extrinsic stacking fault on (1 1 1) in diamond-cubic Si"], "definition": "A segregation energy is that of the cell with the guest at a site, less that with it at the reference, 14.5 Å from the fault's middle. A negative one means that the fault binds the guest. The cell has a uniform background of opposite charge, and no free carriers. The record is for this charge alone, which needn't be the stable one.", "method": "r²SCAN in VASP 6.6.1, with plane waves and PAW, in a fixed periodic cell of 240 sites, in which the faults lie 31 Å apart and the guest 13.3 Å from its images. The learned potential PET-MAD, which knows no charge, relaxed 24 starts, with the guest or its neighbours pushed off each site. r²SCAN relaxed every atom, from each ideal site, shaken and without symmetry. It took the PAW files Si and Sb_GW, and our own optimiser moved the atoms. Any Bader charges are critic2's, on VASP's grid, and any moments are within the PAW spheres. The plane waves had a cutoff of 350 eV, with Gaussian smearing of 0.01 eV, and energies are taken to zero width. The k-mesh was 2×2×1, shifted off Γ. Each final structure was run with and without spin, unless it had closed shells and a gap of over 0.4 eV, and the lower state kept. HSE06 and PBEsol repeated the main sites as single points on r²SCAN's structures, at 350 and 350 eV. The structures were scaled by 0.999 for PBEsol, which brings the pure host to that functional's own volume. HSE06 began from r²SCAN's spin, at the one k-point (¼, ¼, ¼) and with a coarser grid for the orbitals, and its energies add r²SCAN's change from those to its own mesh and grid. There is no spin–orbit coupling, and no vibration or temperature. Neighbours are listed out to 2.87 Å, or to 1.22 times the nearest one's distance if that is more. The clean fault's and the perfect crystal's values are from smaller cells, with their own meshes and cutoffs. VASP's warning BRMIX is harmless where it comes from starting a charged cell with neutral atoms' densities.", "known_errors": "No segregation energy has been checked against a measurement. Wider or longer cells moved ten guests' energies by 0.003 eV (3%) on average, and at most by 0.019. A search with about three times the starts, and harder shakes, changed one of 32 cases drawn at random by over 0.01 eV: an interstitial H, by 0.08. None of those guests had a lone pair. Any checks and tests that are quoted were made in another program, our DFT code, on like cells. On 33 cases in semiconductors, the two programs' segregation energies differed on average by 0.005 eV (2%) in r²SCAN and 0.004 (2%) in HSE06, and at most by 0.04 of 1.5 eV.", "segregation_energy_on_the_site_nearest_the_fault's_middle_eV": {"r2SCAN": -0.002, "HSE06": 0.0, "PBEsol": 0.001}, "agreement": "Every method is within 0.01 of zero.", "lowest_site_near_the_fault": {"height_ang": -1.96, "segregation_energy_eV": {"r2SCAN": -0.054, "HSE06": -0.045, "PBEsol": -0.048}}, "sites": [{"height_ang": -1.18, "segregation_energy_eV": {"r2SCAN": -0.002, "HSE06": 0.0, "PBEsol": 0.001}, "r2SCAN": {"without_the_guest": {"stacking": "cubic", "neighbours_ang": "4 Si at 2.355"}, "neighbours_ang": "1 Si at 2.554, 3 Si at 2.560", "move_off_the_site_ang": 0.01, "bader_charge_e": -0.4, "gap_on_a_mesh_that_misses_the_band_edges_eV": 0.94}}, {"height_ang": -1.96, "segregation_energy_eV": {"r2SCAN": -0.054, "HSE06": -0.045, "PBEsol": -0.048}, "r2SCAN": {"without_the_guest": {"stacking": "hexagonal", "neighbours_ang": "3 Si at 2.356, 1 Si at 2.374"}, "neighbours_ang": "3 Si at 2.561, 1 Si at 2.576", "move_off_the_site_ang": 0.01, "bader_charge_e": -0.4, "gap_on_a_mesh_that_misses_the_band_edges_eV": 0.94}}, {"height_ang": -4.34, "segregation_energy_eV": {"r2SCAN": -0.052}, "r2SCAN": {"without_the_guest": {"stacking": "hexagonal", "neighbours_ang": "3 Si at 2.357, 1 Si at 2.374"}, "neighbours_ang": "3 Si at 2.562, 1 Si at 2.576", "move_off_the_site_ang": 0.01, "bader_charge_e": -0.4, "gap_on_a_mesh_that_misses_the_band_edges_eV": 0.91}}, {"height_ang": -5.13, "segregation_energy_eV": {"r2SCAN": -0.006}, "r2SCAN": {"without_the_guest": {"stacking": "cubic", "neighbours_ang": "4 Si at 2.356"}, "neighbours_ang": "4 Si at 2.560", "move_off_the_site_ang": 0.01, "bader_charge_e": -0.4, "gap_on_a_mesh_that_misses_the_band_edges_eV": 0.88}}, {"height_ang": -13.76, "segregation_energy_eV": {"r2SCAN": -0.001}, "r2SCAN": {"without_the_guest": {"stacking": "cubic", "neighbours_ang": "4 Si at 2.355"}, "neighbours_ang": "4 Si at 2.559", "move_off_the_site_ang": 0.0, "bader_charge_e": -0.4, "gap_on_a_mesh_that_misses_the_band_edges_eV": 0.81}}, {"height_ang": 14.54, "role": "the reference", "stands_at_eV": 0.0, "r2SCAN": {"without_the_guest": {"stacking": "cubic", "neighbours_ang": "4 Si at 2.355"}, "neighbours_ang": "4 Si at 2.560", "move_off_the_site_ang": 0.0, "bader_charge_e": -0.4, "gap_on_a_mesh_that_misses_the_band_edges_eV": 0.81}}], "clean_fault_r2SCAN": {"energy_mJ_per_m2": 42.3, "expansion_along_the_normal_ang": 0.036, "volume_for_each_site_ang3": 20.15}, "perfect_crystal_r2SCAN": {"space_group": "Fd-3m (227)", "unstrained_cell_to_which_the_indices_refer": {"a_ang": 5.44, "b_ang": 5.44, "c_ang": 5.44, "alpha": 90.0, "beta": 90.0, "gamma": 90.0}, "bulk_modulus_at_fixed_shape_and_sites_GPa": 98, "unstrained_gap_on_its_own_denser_mesh_eV": 0.78}, "structures_r2SCAN": {"about": "The atoms are those nearest the guest, in Å from it, with z along the fault's normal.", "cell_ang": [[11.54, -6.663, 0.0], [0.0, 13.325, 0.0], [0.0, 0.0, 31.444]], "at_a_height_of_-1.18_ang": ["Sb 0.000 0.000 0.000", "Si 0.000 0.001 2.554", "Si -2.086 -1.204 -0.864", "Si 2.087 -1.205 -0.864", "Si 0.000 2.409 -0.864", "Si 1.956 3.366 0.002", "Si -1.957 3.366 0.002", "Si 3.894 0.011 0.002", "Si -1.937 -3.377 0.002", "Si 1.937 -3.378 0.002", "Si -3.894 0.011 0.002", "Si 0.001 -2.261 3.172", "Si 1.959 1.130 3.172", "Si -1.958 1.131 3.172", "Si -1.944 -1.122 -3.220", "Si 1.943 -1.122 -3.220", "Si 0.000 2.244 -3.220", "Si 0.000 0.000 -3.951"], "at_the_reference": ["Sb 0.000 0.000 0.000", "Si -2.087 1.204 -0.861", "Si 2.088 1.205 -0.860", "Si 0.001 -2.411 -0.859", "Si -0.001 0.000 2.562", "Si -3.893 -0.010 0.006", "Si -1.938 3.377 0.005", "Si 1.939 3.377 0.006", "Si 3.894 -0.010 0.006", "Si -1.955 -3.368 0.006", "Si 1.956 -3.368 0.006", "Si -1.958 -1.131 3.178", "Si 1.958 -1.131 3.178", "Si 0.000 2.261 3.178", "Si 0.001 -2.239 -3.197", "Si 1.939 1.119 -3.198", "Si -1.938 1.119 -3.199"]}, "run_times": ["r²SCAN relaxation of the perfect crystal, in VASP (2 atoms): 40 s on 16 vCPUs (AMD EPYC).", "r²SCAN relaxation of a fault, with single points of it and of the perfect crystal, in VASP (20 atoms): 206 s on 32 vCPUs (AMD EPYC).", "a search of a guest's sites and forms on the learned potential PET-MAD (240 atoms): 135 s on 16 vCPUs (AMD EPYC).", "r²SCAN runs of the wide cell without a guest, in VASP, 2 runs (240 atoms): 918 to 2,368 s each on 32 vCPUs (AMD EPYC).", "r²SCAN relaxation and single point of a guest at one site, in VASP, 6 runs (240 atoms): 1,718 to 2,113 s each on 32 vCPUs (AMD EPYC, Intel Xeon).", "HSE06 single points on r²SCAN's structures, in VASP, 3 runs (240 atoms): 1,939 to 2,298 s each on 32 vCPUs (AMD EPYC).", "PBEsol search for the perfect crystal's volume, in VASP (2 atoms): 10 s on 16 vCPUs (Intel Xeon).", "PBEsol single points on r²SCAN's structures, in VASP, 3 runs (240 atoms): 289 to 458 s each on 32 vCPUs (AMD EPYC)."]}